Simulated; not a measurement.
{"solid": "Hf3P2", "about": "A crystal that was calculated as a possible film or rival in conductors' atomic layer deposition. It may be unstable, or no solid at these temperatures. It was relaxed from a database's structure, with no shaking. No other forms were searched, so this needn't be the lowest or the usual one.", "method": "Plane-wave PAW DFT, with no Hubbard U or spin–orbit coupling. rev-vdW-DF2 made the structures, and the other functionals are single points on those. Each energy had a search for lower electronic states, and is extrapolated to no smearing. optB88-vdW is close kin to rev-vdW-DF2, so their agreement shows little, and RPBE has no dispersion, which leaves layered and molecular crystals strained or unbound. Every functional's thermal terms come from rev-vdW-DF2's harmonic phonons (by phonopy), at a fixed volume, with no electronic, magnetic or configurational entropy. Melting, sublimation and other changes of phase are ignored.", "lab_check": "This sort of solid hasn't been checked against measurements here.", "formation_in_eV_an_atom": {"from": "solid Hf and black phosphorus", "static_energy": {"rev-vdW-DF2": -1.177, "r²SCAN+rVV10": -1.286, "optB88-vdW": -1.15, "RPBE": -1.131}, "agreement_on_that": "The methods agree on the sign, and range over 0.16 eV an atom, or 13% of their mean.", "enthalpy_at_298_K": {"rev-vdW-DF2": -1.176, "r²SCAN+rVV10": -1.285, "optB88-vdW": -1.149, "RPBE": -1.13}, "free_energy_at_200_°C": {"rev-vdW-DF2": -1.152, "r²SCAN+rVV10": -1.261, "optB88-vdW": -1.125, "RPBE": -1.106}, "free_energy_at_300_°C": {"rev-vdW-DF2": -1.147, "r²SCAN+rVV10": -1.256, "optB88-vdW": -1.12, "RPBE": -1.101}, "free_energy_at_400_°C": {"rev-vdW-DF2": -1.142, "r²SCAN+rVV10": -1.251, "optB88-vdW": -1.115, "RPBE": -1.096}}, "in_rev-vdW-DF2": {"space_group": "Pnma (62)", "volume_in_Å³_an_atom": 17.86, "shortest_distances_in_Å": {"Hf–Hf": 3.04, "Hf–P": 2.595}, "structure": {"cell": {"a_Å": 10.158, "b_Å": 3.576, "c_Å": 9.835, "alpha": 90.0, "beta": 90.0, "gamma": 90.0}, "fractional_positions": "Hf 0.2159 0.7500 0.7965; Hf 0.7841 0.2500 0.2035; Hf 0.2841 0.2500 0.2965; Hf 0.7159 0.7500 0.7035; Hf 0.8757 0.7500 0.4348; Hf 0.1243 0.2500 0.5652; Hf 0.6243 0.2500 0.9348; Hf 0.3757 0.7500 0.0652; Hf 0.5460 0.7500 0.3737; Hf 0.4540 0.2500 0.6263; Hf 0.9540 0.2500 0.8737; Hf 0.0460 0.7500 0.1263; P 0.9724 0.7500 0.6790; P 0.0276 0.2500 0.3210; P 0.5276 0.2500 0.1790; P 0.4724 0.7500 0.8210; P 0.8067 0.7500 0.0002; P 0.1933 0.2500 0.9998; P 0.6933 0.2500 0.5002; P 0.3067 0.7500 0.4998"}, "phonons": {"atoms_in_the_supercell": 60, "highest_in_cm⁻¹_with_no_LO–TO_splitting": 366, "zero_point_energy_in_eV_an_atom": 0.037, "entropy_at_298_K_in_J/K_a_mole_of_formula_units": 155.1}}, "run_times": ["rev-vdW-DF2 relaxation of a crystal (20 atoms): 22 s on 16 vCPUs (AMD EPYC).", "rev-vdW-DF2 single point, with a search for lower electronic states (20 atoms): 48 s on 16 vCPUs (AMD EPYC).", "r²SCAN+rVV10 single point, with a search for lower electronic states (20 atoms): 96 s on 16 vCPUs (AMD EPYC).", "optB88-vdW single point, with a search for lower electronic states (20 atoms): 65 s on 16 vCPUs (AMD EPYC).", "RPBE single point, with a search for lower electronic states (20 atoms): 40 s on 16 vCPUs (AMD EPYC).", "rev-vdW-DF2 forces for phonopy's finite displacements, in the DFT code (60 atoms): 552 s on 16 vCPUs (AMD EPYC)."]}